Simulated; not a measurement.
{"formula": "SnNb3O6", "space_group": "P6_3/mcm", "property": "lattice thermal conductivity", "of": {"temperature_K": 300}, "method": {"name": "harmonic phonons by finite displacements in r²SCAN", "program": "Our DFT code for the forces and phonopy 4.13 for the interpolation, with our own scripts for the force constants and sums", "known_error": "In our tests of r²SCAN, 11 of 136 crystals with a measured structure had an imaginary mode, and in 7 crystals whose lowest mode was at 20i to 73i cm⁻¹, VASP's lay within 9 cm⁻¹ of it."}, "notes": ["The electrons are smeared by 0.15 eV, which weakens any anomaly that comes from the Fermi surface.", "In a metal an imaginary mode can depend on the functional: in our test on a compound without moments, one of about 70i cm⁻¹ in r²SCAN was a real 75 in PBEsol.", "The k-points can move a metal's low modes far: in our tests a denser mesh raised one by half in one metal, and made a large imaginary one real in another.", "The values leave out spin–orbit coupling."], "caution": "Some of these results are doubtful; see the notes after them.", "values": {"conductivity_W_per_m_K": null}, "structure": {"cell": {"a": 5.088, "c": 12.616}, "sites": [["Sn", "2b", 0, 0, 0], ["Nb", "2a", 0, 0, 0.25], ["Nb", "4c", "1/3", "2/3", 0.25], ["O", "12k", 0.3296, 0, 0.1511]], "relaxed_in": "r²SCAN", "starting_structure": "a guess, made by putting other elements into a known structure and scaling its cell"}, "ground_state": {"method": "r²SCAN", "program": "our DFT code", "energy_above_hull_meV_per_atom": 202, "magnetic_order": "none"}, "notes_on_the_results": {"notes": ["No conductivity was calculated, since the Boltzmann equation needs every phonon to be real.", "The imaginary modes weren't calculated again with more k-points, although too few can make one where the bands are steep.", "There are imaginary modes at 2 of the 4 wavevectors that were calculated. The lowest calculated mode is 50i cm⁻¹ at M. It has 90% of its kinetic energy on Sn, and moves the atoms mostly along c. Sn moves furthest. So the crystal, as calculated, would distort at 0 K, unless zero-point motion prevents it. Heat can make such a structure stable, which harmonic phonons can't show."]}, "run_times": {"this_property": ["Our DFT code, r²SCAN single point (20 atoms, 256 k-points): 32 s on 4 vCPUs (AMD EPYC).", "Our DFT code, r²SCAN single point, 33 runs: from 32 s (20 atoms, 256 k-points) to 2.0 min (40 atoms, 128 k-points) on 16 vCPUs (AMD EPYC), summing to 45 min.", "phonopy, phonon spectrum and thermal properties from given force constants (20 atoms): 2 s on 4 vCPUs (AMD EPYC).", "phonopy, phonon density of states from given force constants (20 atoms): 2 s on 4 vCPUs (AMD EPYC).", "Together these used 12 vCPU-hours."]}}